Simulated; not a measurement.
{"formula": "Cm6ReO12", "space_group": "R-3", "property": "magnetic ground state among collinear orders", "method": {"name": "r²SCAN", "program": "dft", "known_error": "On compounds of Ce, Yb and the actinides in our tests, it told rightly whether a magnet has a net moment or is an antiferromagnet in 29 of 41, and gave moments to 30 of 43 that have no magnetic order."}, "notes": ["The moments are spins alone, and a site's is that within a sphere whose radius is about 0.4 of its atom's shortest bond. That holds only a third to three quarters of a 4d or 5d ion's spin.", "A label such as O2 counts that element's sites, in the structure's order.", "The values with spin–orbit coupling rest on a further run, with no atom moved and the spins started along c. All the others leave it out.", "Nearly all the compounds of Cm from which the hull is built are copies of like elements' compounds, so a missing competing phase is likelier than usual.", "The magnetic orders were compared without spin–orbit coupling, which is strong on Re, and can change which is lowest."], "caution": "Some of these results are doubtful; see the notes after them.", "values": {"magnetic_order": "antiferromagnetic", "kind_of_order_is_decided_in_this_method": true, "net_moment_μB_per_formula_unit": 0.0, "site_moments_μB": {"Cm": [6.28, -6.28], "Re": [0.42, -0.42], "O2": [0.04, -0.04]}, "with_spin_orbit": {"sizes_of_spin_moments_μB": {"Cm": 6.1, "Re": 0.38}}, "without_it_on_the_same_k_points": {"sizes_of_spin_moments_μB": {"Cm": 6.28, "Re": 0.42}}, "list_of_orders": [{"order": "spins opposed in half of the Cm–Re pairs at 3.67 Å, all of the Cm–Cm pairs at 3.69 Å, half of the Cm–Re pairs at 4.14 Å and all of the Cm–Cm pairs at 5.54 Å", "energy_meV_per_magnetic_atom": -26}, {"order": "the ground state's order (spins opposed in 2/3 of the Cm–Re pairs at 3.67 Å, 2/3 of the Cm–Cm pairs at 3.69 Å, 2/3 of the Cm–Re pairs at 4.14 Å and none of the Cm–Cm pairs at 5.54 Å)", "energy_meV_per_magnetic_atom": -26}, {"order": "spins opposed in half of the Cm–Re pairs at 3.67 Å, 2/3 of the Cm–Cm pairs at 3.69 Å, half of the Cm–Re pairs at 4.14 Å and 1/3 of the Cm–Cm pairs at 5.54 Å", "energy_meV_per_magnetic_atom": -24}, {"order": "spins opposed in all of the Cm–Re pairs at 3.67 Å, half of the Cm–Cm pairs at 3.69 Å, none of the Cm–Re pairs at 4.14 Å and all of the Cm–Cm pairs at 5.54 Å", "energy_meV_per_magnetic_atom": -21}, {"order": "Cm opposed to Re (spins opposed in all of the Cm–Re pairs at 3.67 Å, none of the Cm–Cm pairs at 3.69 Å, all of the Cm–Re pairs at 4.14 Å and none of the Cm–Cm pairs at 5.54 Å)", "energy_meV_per_magnetic_atom": 0}]}, "structure": {"cell": {"a": 10.062, "c": 9.592}, "sites": [["Cm", "18f", 0.0463, 0.2566, 0.6462], ["Re", "3a", 0, 0, 0], ["O", "18f", 0.0367, 0.2243, 0.4019], ["O", "18f", 0.0387, 0.1792, 0.8916]], "relaxed_in": "r²SCAN", "starting_structure": "a guess, made by putting other elements into another crystal's structure, with its cell estimated from like compounds, by learned potentials and a fit to DFT's volumes"}, "ground_state": {"method": "r²SCAN", "program": "dft", "energy_above_hull_meV_per_atom": 5}, "notes_on_the_results": {"notes": ["By their coarse meshes of k-points, the list's energies can be several meV off.", "Spins are opposed in 2/3 of the Cm–Cm pairs at 3.68 Å and in 2/3 at 3.71 Å.", "This is the lowest state found from 19 collinear starts. The list's distances and energies, per Cm, are from rougher runs with fewer k-points, on the structure relaxed from parallel spins. With the two compared states relaxed and with the full k-points, this state lies 32 meV per Cm below the state that parallel spins led to. The order that is lowest in the list ends 4.9 meV per Cm above this one. Some spins of a parallel start turned over by themselves, so there is no relaxed parallel state to compare with. The list leaves out further states, from −24 up.", "In its magnetic order, a distortion strains the crystal by up to 0.7% and shifts atoms by up to 0.07 Å, which is averaged out in the structure that is given. Before that averaging, 1/3 of Cm has 7 O at 2.27 to 2.71 Å, 1/3 has 7 O at 2.27 to 2.64 Å and 1/3 has 7 O at 2.26 to 2.79 Å.", "The ground state's band edges weren't searched for again with spin–orbit coupling, so its gap with that may be too wide.", "Without a U, the gap in r²SCAN of a compound with moments on an open d shell can be several times too narrow."]}}